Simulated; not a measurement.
{"series": "Adsorption of compounds of Mo on Si(100)-(2×1), with one F on each dimer atom", "what_changes": "the ligands", "about": "These values are gathered from the members' own records, and the series may have further members that aren't given here. A pair of members is compared in the methods that have both. The methods disagree on it if two put it in opposite orders, each by more than any stated margin, and it's otherwise too close to tell if one is within that margin. Signs are counted likewise. A percentage is null where the mean size is within the margin. Agreement between methods doesn't show that they're right.", "quantities": [{"quantity": "adsorption energy, in eV", "methods_and_checks": ["Plane-wave PAW DFT, with one adsorbate in a periodic slab's cell. A learned potential proposed the poses, r²SCAN+rVV10 relaxed the best, and the other functionals took its lowest structure, which they relaxed again on metals and left as it was elsewhere, so another form may be lower in them. Each value is for the lowest structure found in which the adsorbate stays whole, counted from the clean slab and the free adsorbate, and is negative for binding. A member that reacted in every start, or in effect in its lowest structure, is missing. Reactions weren't searched for and no barrier was calculated, so a member with no remark on a lower product may be only metastable too. Members can also differ in their cell, as each one's coverage shows, and unlike surfaces in their slab's thickness and in how fully they're ended."], "members": [{"member": "MoO2Cl2", "note": "0.8 per nm²; O bonded to the surface's Si at 1.68 Å, with 1 Si–Si and 1 Si–F bonds of the slab opened, reaching below the outermost atoms; its class is unchecked against measurements", "r²SCAN+rVV10": -0.85, "rev-vdW-DF2": -0.63, "RPBE-D3": -0.43, "HSE06-D3": -0.93, "ωB97M-V": -0.98}, {"member": "MoCl5", "note": "0.8 per nm²; Mo bonded to the surface's F at 2.38 Å; the search also met a lower product of a reaction, at -0.75 eV in r²SCAN+rVV10; its class is unchecked against measurements", "r²SCAN+rVV10": -0.69, "rev-vdW-DF2": -0.53, "RPBE-D3": -0.32, "HSE06-D3": -0.75, "ωB97M-V": -0.82}, {"member": "Mo(CO)6", "note": "0.8 per nm²; no bond to the surface; its class is unchecked against measurements", "r²SCAN+rVV10": -0.63, "rev-vdW-DF2": -0.5, "RPBE-D3": -0.45, "HSE06-D3": -0.65, "ωB97M-V": -0.69}], "agreement": {"margin": 0.05, "all methods": {"on_each_member's_sign": {"agree": 3, "disagree": 0}, "on_each_pair's_order": {"agree": 1, "disagree": 1, "too_close_to_tell": 1}}, "rev-vdW-DF2 against r²SCAN+rVV10": {"on_each_member's_sign": {"agree": 3, "disagree": 0}, "on_each_pair's_order": {"agree": 2, "disagree": 0, "too_close_to_tell": 1}, "mean_difference": 0.17, "mean_absolute_difference_as_percent_of_the_mean_size": 23.5, "mean_absolute_difference_in_changes_between_members_as_percent_of_their_mean_size": 40.9}, "RPBE-D3 against r²SCAN+rVV10": {"on_each_member's_sign": {"agree": 3, "disagree": 0}, "on_each_pair's_order": {"agree": 1, "disagree": 1, "too_close_to_tell": 1}, "mean_difference": 0.323, "mean_absolute_difference_as_percent_of_the_mean_size": 44.7, "mean_absolute_difference_in_changes_between_members_as_percent_of_their_mean_size": 109.1}, "HSE06-D3 against r²SCAN+rVV10": {"on_each_member's_sign": {"agree": 3, "disagree": 0}, "on_each_pair's_order": {"agree": 3, "disagree": 0}, "mean_difference": -0.0533, "mean_absolute_difference_as_percent_of_the_mean_size": 7.4, "mean_absolute_difference_in_changes_between_members_as_percent_of_their_mean_size": 27.3}, "ωB97M-V against r²SCAN+rVV10": {"on_each_member's_sign": {"agree": 3, "disagree": 0}, "on_each_pair's_order": {"agree": 3, "disagree": 0}, "mean_difference": -0.107, "mean_absolute_difference_as_percent_of_the_mean_size": 14.7, "mean_absolute_difference_in_changes_between_members_as_percent_of_their_mean_size": 31.8}}}]}